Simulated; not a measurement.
{"series": "Wet etching by OH⁻, with 1 further water molecule: Si(OH)₃ bound to another Si through O", "what_changes": "the group that leaves", "about": "These values are gathered from the members' own records, and the series may have further members that aren't given here. A pair of members is compared in the methods that have both. The methods disagree on it if two put it in opposite orders, each by more than any stated margin, and it's otherwise too close to tell if one is within that margin. Signs are counted likewise. A percentage is null where the mean size is within the margin. Agreement between methods doesn't show that they're right.", "quantities": [{"quantity": "the free-energy barrier at 25 °C, in kJ/mol, as the largest rise from the separate reactants, their complex or an intermediate", "methods_and_checks": ["Each cluster is a free molecule, whose name gives the bond that breaks after a dash, or as atoms 1 and 2 of its SMILES, and one step's rate isn't a film's etch rate. The functionals' values are def2-TZVPD single points by PySCF 2.15.1, in SMD water unless another continuum is named, on B3LYP-D4's structures, which a learned potential proposed, and with B3LYP-D4's vibrations. Any CCSD(T) is Psi4 1.11's DLPNO, with MP2's correction to the basis limit and ωB97M-V's solvation. The separate reactants are the cluster alone, and the etchant with its waters, each at 1 mol/L but for water, which is pure. Every method's barrier is along the path whose top is the lowest found by ωB97M-V, though it may start from a minimum beside that path, and every method's highest free energy is on that same path, which needn't be the lowest by the other methods. These calculations missed their check against measurements. ωB97M-V's barriers are 13 kJ/mol (17%) off on average for molecules in water, and order 49 of 53 clearly different pairs rightly, but its differences are about as far off as the measured ones are large. Against films' etch rates it's 27 kJ/mol (30%) off for Si, Ge and their compounds, and 44 (54%) too low for metals' oxides. It orders only 24 of 35 clear pairs of films rightly, and wrongly makes nitride faster than silica in dilute HF, and Ge slower than Si in H₂O₂.", "The continuum alone hydrates a small ion too weakly, so with few waters the separate reactants lie too high, by tens of kJ/mol where there are none, and the levels above them are too low. The barrier can still be much higher, with so little water to carry a proton or hydrate the group that leaves.", "Water's own path also runs in such a bath, so a barrier above water's doesn't mean that this etchant slows the step."], "members": [{"member": "Si(OH)₃–OSiH₃", "note": "Associative.", "ωB97M-V": 48.5, "PBE0-D3(BJ)": 53.8, "r²SCAN-D4": 49.4, "LC-ωPBE-D3(BJ)": 51.8, "CCSD(T)": 51.8, "ωB97M-V in C-PCM": 41.7}, {"member": "Si(OH)₃–OSi(OH)₃", "note": "Associative.", "ωB97M-V": 51.6, "PBE0-D3(BJ)": 58.5, "r²SCAN-D4": 54.4, "LC-ωPBE-D3(BJ)": 54.6, "CCSD(T)": 55.0, "ωB97M-V in C-PCM": 50.3}], "agreement": {"margin": 4.0, "all methods": {"on_each_member's_sign": {"agree": 2, "disagree": 0}, "on_each_pair's_order": {"agree": 0, "disagree": 0, "too_close_to_tell": 1}}, "PBE0-D3(BJ) against ωB97M-V": {"on_each_member's_sign": {"agree": 2, "disagree": 0}, "on_each_pair's_order": {"agree": 0, "disagree": 0, "too_close_to_tell": 1}, "mean_difference": 6.1, "mean_absolute_difference_as_percent_of_the_mean_size": 12.2, "mean_absolute_difference_in_changes_between_members_as_percent_of_their_mean_size": null}, "r²SCAN-D4 against ωB97M-V": {"on_each_member's_sign": {"agree": 2, "disagree": 0}, "on_each_pair's_order": {"agree": 0, "disagree": 0, "too_close_to_tell": 1}, "mean_difference": 1.85, "mean_absolute_difference_as_percent_of_the_mean_size": 3.7, "mean_absolute_difference_in_changes_between_members_as_percent_of_their_mean_size": null}, "LC-ωPBE-D3(BJ) against ωB97M-V": {"on_each_member's_sign": {"agree": 2, "disagree": 0}, "on_each_pair's_order": {"agree": 0, "disagree": 0, "too_close_to_tell": 1}, "mean_difference": 3.15, "mean_absolute_difference_as_percent_of_the_mean_size": 6.3, "mean_absolute_difference_in_changes_between_members_as_percent_of_their_mean_size": null}, "CCSD(T) against ωB97M-V": {"on_each_member's_sign": {"agree": 2, "disagree": 0}, "on_each_pair's_order": {"agree": 0, "disagree": 0, "too_close_to_tell": 1}, "mean_difference": 3.35, "mean_absolute_difference_as_percent_of_the_mean_size": 6.7, "mean_absolute_difference_in_changes_between_members_as_percent_of_their_mean_size": null}, "ωB97M-V in C-PCM against ωB97M-V": {"on_each_member's_sign": {"agree": 2, "disagree": 0}, "on_each_pair's_order": {"agree": 0, "disagree": 0, "too_close_to_tell": 1}, "mean_difference": -4.05, "mean_absolute_difference_as_percent_of_the_mean_size": 8.1, "mean_absolute_difference_in_changes_between_members_as_percent_of_their_mean_size": null}}}, {"quantity": "the path's highest free energy above the separate reactants at 25 °C, in kJ/mol", "methods_and_checks": ["Each cluster is a free molecule, whose name gives the bond that breaks after a dash, or as atoms 1 and 2 of its SMILES, and one step's rate isn't a film's etch rate. The functionals' values are def2-TZVPD single points by PySCF 2.15.1, in SMD water unless another continuum is named, on B3LYP-D4's structures, which a learned potential proposed, and with B3LYP-D4's vibrations. Any CCSD(T) is Psi4 1.11's DLPNO, with MP2's correction to the basis limit and ωB97M-V's solvation. The separate reactants are the cluster alone, and the etchant with its waters, each at 1 mol/L but for water, which is pure. Every method's barrier is along the path whose top is the lowest found by ωB97M-V, though it may start from a minimum beside that path, and every method's highest free energy is on that same path, which needn't be the lowest by the other methods. These calculations missed their check against measurements. ωB97M-V's barriers are 13 kJ/mol (17%) off on average for molecules in water, and order 49 of 53 clearly different pairs rightly, but its differences are about as far off as the measured ones are large. Against films' etch rates it's 27 kJ/mol (30%) off for Si, Ge and their compounds, and 44 (54%) too low for metals' oxides. It orders only 24 of 35 clear pairs of films rightly, and wrongly makes nitride faster than silica in dilute HF, and Ge slower than Si in H₂O₂.", "The continuum alone hydrates a small ion too weakly, so with few waters the separate reactants lie too high, by tens of kJ/mol where there are none, and the levels above them are too low. The barrier can still be much higher, with so little water to carry a proton or hydrate the group that leaves.", "Water's own path also runs in such a bath, so a barrier above water's doesn't mean that this etchant slows the step."], "members": [{"member": "Si(OH)₃–OSiH₃", "ωB97M-V": 17.6, "PBE0-D3(BJ)": 20.5, "r²SCAN-D4": 13.1, "LC-ωPBE-D3(BJ)": 24.7, "CCSD(T)": 21.1, "ωB97M-V in C-PCM": 0.2}, {"member": "Si(OH)₃–OSi(OH)₃", "ωB97M-V": -1.0, "PBE0-D3(BJ)": 0.6, "r²SCAN-D4": -6.9, "LC-ωPBE-D3(BJ)": 5.1, "CCSD(T)": 2.7, "ωB97M-V in C-PCM": -19.5}], "agreement": {"margin": 4.0, "all methods": {"on_each_member's_sign": {"agree": 0, "disagree": 1, "too_close_to_tell": 1}, "on_each_pair's_order": {"agree": 1, "disagree": 0}}, "PBE0-D3(BJ) against ωB97M-V": {"on_each_member's_sign": {"agree": 1, "disagree": 0, "too_close_to_tell": 1}, "on_each_pair's_order": {"agree": 1, "disagree": 0}, "mean_difference": 2.25, "mean_absolute_difference_as_percent_of_the_mean_size": 24.2, "mean_absolute_difference_in_changes_between_members_as_percent_of_their_mean_size": 7.0}, "r²SCAN-D4 against ωB97M-V": {"on_each_member's_sign": {"agree": 1, "disagree": 0, "too_close_to_tell": 1}, "on_each_pair's_order": {"agree": 1, "disagree": 0}, "mean_difference": -5.2, "mean_absolute_difference_as_percent_of_the_mean_size": 55.9, "mean_absolute_difference_in_changes_between_members_as_percent_of_their_mean_size": 7.5}, "LC-ωPBE-D3(BJ) against ωB97M-V": {"on_each_member's_sign": {"agree": 1, "disagree": 0, "too_close_to_tell": 1}, "on_each_pair's_order": {"agree": 1, "disagree": 0}, "mean_difference": 6.6, "mean_absolute_difference_as_percent_of_the_mean_size": 71.0, "mean_absolute_difference_in_changes_between_members_as_percent_of_their_mean_size": 5.4}, "CCSD(T) against ωB97M-V": {"on_each_member's_sign": {"agree": 1, "disagree": 0, "too_close_to_tell": 1}, "on_each_pair's_order": {"agree": 1, "disagree": 0}, "mean_difference": 3.6, "mean_absolute_difference_as_percent_of_the_mean_size": 38.7, "mean_absolute_difference_in_changes_between_members_as_percent_of_their_mean_size": 1.1}, "ωB97M-V in C-PCM against ωB97M-V": {"on_each_member's_sign": {"agree": 0, "disagree": 0, "too_close_to_tell": 2}, "on_each_pair's_order": {"agree": 1, "disagree": 0}, "mean_difference": -18.0, "mean_absolute_difference_as_percent_of_the_mean_size": 193.0, "mean_absolute_difference_in_changes_between_members_as_percent_of_their_mean_size": 5.9}}}]}